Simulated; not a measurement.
{"material": "I-42m Cu₂CdSnTe₄(101) on Fm-3m RbBr(110)", "family": "junctions of semiconductors and insulators", "design": {"substrate": "RbBr", "film": "Cu2CdSnTe4", "fit": 1}, "method": "One abrupt interface between two stoichiometric slabs in vacuum, at 0 K, with the film strained to the substrate. Indices are on the axes of each space group's standard setting. Each crystal was relaxed beforehand in r²SCAN+rVV10 in VASP. The learned potential PET-MAD ranked its faces and endings, and with D3 chose the arrangement, and but for magnetic metals and some other magnets set the film's thinning and inner displacements and each slab's far face, which DFT holds as they are. r²SCAN+rVV10 in our DFT code (PAW, 480 eV, dipole correction) relaxed up to 6 Å on each side of the interface, and the same atoms of each slab alone, for up to three pairs of endings. The values are those of the pair with the highest work of separation less the cost of its two cuts, which is the potential's less what the bare slabs gain in DFT. Band edges are those of the unstrained bulk crystals in HSE06, plus any spin–orbit shift from r²SCAN in VASP, lined up by the atoms' potentials in each slab's middle, and followed to the interface along any field there.", "check_against_measurements": {"summary": "The valence offsets were compared with published measurements on 103 pairs, whatever face was measured, and the conduction offsets on 40, many of them derived from measured gaps. They were 0.91 and 0.93 eV off (root mean square). Half of the valence offsets were within 0.38 eV, but 19 missed by over 1 eV, and the worst by 3.9 eV. Sorted afterwards, those with a face that is said to be made neutral by a partly filled plane, or with a warning of a field, did no better than predicting no change, and those with a gap of over 6 eV were about 1.2 eV off. The work and the dipole are unchecked. About a fifth of the library was added after this comparison: most of its magnets, ordered alloys and semimetals, every crystal of over 24 atoms, and those with Pr, Nd or a noble gas.", "properties": {"valence offset": {"bar": "missed, with a mean error in a change of 0.92 eV, against a bar of 0.35 and 1.76 for predicting no change", "least_change_taken_as_resolved": "0.95 eV"}, "conduction offset": {"bar": "missed, with a mean error in a change of 0.70 eV, against a bar of 0.35 and 1.42 for predicting no change", "least_change_taken_as_resolved": "0.95 eV"}}}, "known_limit": "Our DFT code often warns that a k-mesh, which is shifted off Γ, lacks the crystal's symmetry. For 107 bulk crystals with that warning, the HSE06 gaps were within 0.1 eV of VASP's. Its effect on the slabs is untested.", "warnings": ["Spin–orbit coupling may close or invert Cu₂CdSnTe₄'s gap, which these edges don't allow for, so they may be out by a few tenths of an eV.", "Nothing tests how far the two crystals would react in time, or whether this interface could be grown. Other faces, endings or oxygen contents can give very different values."], "substrate": {"formula": "RbBr", "space_group": "Fm-3m", "lattice_lengths_A": [6.857, 6.857, 6.857], "face": "(110)", "cells_in_the_ending": 1, "outer_planes_before_relaxing": "RbBr, RbBr at 2.4 Å", "on_the_relaxed_bare_face": "each element's outermost atom lies at a depth of 0.0 Å for Br and 0.0 Å for Rb", "hse06_gap_eV": 5.36, "r2scan_rvv10_gap_without_spin_orbit_coupling_eV": 4.85, "spin_orbit_coupling_included": true, "bare_ionisation_energy_eV": 6.43, "bare_electron_affinity_eV": 1.07}, "film": {"formula": "Cu2CdSnTe4", "space_group": "I-42m", "lattice_lengths_A": [6.214, 6.214, 12.35], "face": "(101)", "cells_in_the_ending": 1, "outer_planes_before_relaxing": "Te, Sn at 0.6 Å, Te at 1.2 Å, Cu at 2.0 Å", "on_the_relaxed_bare_face": "each element's outermost atom lies at a depth of 0.0 Å for Te, 1.0 Å for Sn, 1.8 Å for Cu and 3.2 Å for Cd", "note": "The lattice lengths are the unstrained crystal's, and the bare levels the strained film's.", "hse06_gap_eV": 0.51, "r2scan_rvv10_gap_without_spin_orbit_coupling_eV": 0.17, "spin_orbit_coupling_included": true, "bare_ionisation_energy_eV": 5.16, "bare_electron_affinity_eV": 4.65}, "fit": "3 cells of Cu₂CdSnTe₄(101) on 4 of RbBr(110), with [13-1] along [1-1-1], in 133.0 Å² and 160 atoms; the film is strained by +4.0% and −0.8% in the plane and −1.9% along its normal", "values": {"valence_offset_eV": 2.75, "conduction_offset_eV": -2.09, "work_of_separation_J_per_m2": 0.33, "shortest_distance_across_A": 2.74, "interface_dipole_eV": 1.49, "alignment": "straddling (type I), with the lower conduction edge in Cu₂CdSnTe₄ and the higher valence edge in Cu₂CdSnTe₄"}, "standard_errors": {}, "definitions": {"valence_offset_eV": "The film's valence edge less the substrate's.", "conduction_offset_eV": "The film's conduction edge less the substrate's.", "work_of_separation_J_per_m2": "The energy to part the interface into two relaxed slabs, with the film still strained.", "shortest_distance_across_A": "The shortest distance between an atom of the substrate and one of the film.", "interface_dipole_eV": "How far joining raises the film's levels against the substrate's, from where a common vacuum level puts them."}, "search": ["the learned potential PET-MAD, with D3's dispersion, relaxed 32 placings of 2 pairs of endings, and has a work of separation of 0.37 J/m² for this one", "RbBr ends, before relaxing and in one cell of its face, in RbBr, RbBr at 2.4 Å", "Cu₂CdSnTe₄ ends, before relaxing and in one cell of its face, in Te, Sn at 0.6 Å, Te at 1.2 Å, Cu at 2.0 Å"], "other_endings": ["in the same DFT with Cu₂CdSnTe₄ ending in Cu, Te at 0.8 Å, Cd at 1.4 Å, Te at 2.0 Å, which ranks 0.10 J/m² behind: valence offset +2.74 eV, conduction offset −2.11 eV, dipole +1.48 eV and work of separation 0.27 J/m², with a bare ionisation energy of 5.17 eV for Cu₂CdSnTe₄ and Cu–Br nearest across (its joined cell's furthest atom, of Cd, moved 0.94 Å)"], "bonding": "shortest distance across 2.74 Å (Sn–Br, the film's atom first); contacts within 1.17 times their covalent radii and 0.7 Å of both atoms' shortest: Sn–Br 1.5 per nm² at 2.74–2.77 Å, Te–Rb 6.0 per nm² at 3.40–3.99 Å", "structure": {"cell_A": [[9.697, 6.857, 0.0], [-9.697, 6.857, 0.0], [0.0, 0.0, 53.76]], "symbols": "Rb Br Rb Br Rb Br Rb Br Rb Br Rb Br Rb Br Rb Br Rb Br Rb Br Rb Br Rb Br Rb Br Rb Br Rb Br Rb Br Rb Br Rb Br Rb Br Rb Br Rb Br Rb Br Rb Br Rb Br Rb Br Rb Br Rb Br Rb Br Rb Br Rb Br Rb Br Rb Br Cu Te Cd Te Cu Te Sn Te Cu Te Cd Te Cu Te Sn Te Cu Te Cd Te Cu Te Sn Te Cu Te Cd Te Cu Te Sn Te Cu Te Cd Te Cu Te Sn Te Cu Te Cd Te Cu Te Sn Te Cu Te Cd Te Cu Te Sn Te Cu Te Cd Te Cu Te Sn Te Cu Te Cd Te Cu Te Sn Te Cu Te Cd Te Cu Te Sn Te Cu Te Cd Te Cu Te Sn Te Cu Te Cd Te Cu Te Sn Te", "substrate_atoms": 64, "positions_from_the_learned_potential_A": [[-2.43, 10.28, 6.89], [7.29, 6.85, 6.88], [4.86, 6.86, 9.21], [4.84, 3.43, 9.2], [-2.42, 10.28, 11.67], [-2.42, 6.86, 11.67], [-4.85, 6.86, 14.1], [-4.85, 10.28, 14.1], [-2.42, 10.28, 16.52], [7.27, 6.86, 16.52], [-4.85, 6.86, 18.94], [-4.85, 10.28, 18.94], [-2.41, 10.3, 21.41], [-2.48, 6.83, 21.25], [-4.59, 7.1, 23.84], [4.82, 3.45, 23.58], [2.42, 3.42, 6.89], [2.44, 6.85, 6.88], [0.01, 6.86, 9.21], [-0.0, 3.43, 9.2], [2.42, 3.43, 11.67], [-7.27, 6.86, 11.67], [0.0, 0.0, 14.1], [-0.0, 3.43, 14.1], [2.42, 3.43, 16.52], [2.42, 6.86, 16.52], [0.0, 0.0, 18.94], [-0.0, 3.43, 18.94], [2.46, 3.4, 21.31], [-7.24, 6.8, 21.46], [9.65, 6.88, 23.96], [0.06, 3.34, 23.5], [2.42, 10.28, 6.89], [-7.26, 6.85, 6.88], [-9.69, 6.86, 9.21], [-0.0, 10.29, 9.2], [2.42, 10.28, 11.67], [2.42, 6.86, 11.67], [0.0, 6.86, 14.1], [0.0, 10.28, 14.1], [2.42, 10.28, 16.52], [-7.27, 6.86, 16.52], [0.0, 6.86, 18.94], [0.0, 10.28, 18.94], [2.56, 10.34, 21.73], [2.4, 6.99, 21.35], [-0.14, 6.68, 23.52], [-0.31, 10.08, 24.41], [-2.43, 3.42, 6.89], [-2.41, 6.85, 6.88], [-4.84, 6.86, 9.21], [-4.85, 3.43, 9.2], [-2.42, 3.43, 11.67], [7.27, 6.86, 11.67], [4.85, 6.86, 14.1], [4.85, 10.28, 14.1], [-2.42, 3.43, 16.52], [-2.42, 6.86, 16.52], [4.85, 6.86, 18.94], [4.85, 10.28, 18.94], [-2.38, 3.35, 21.33], [7.24, 6.82, 21.41], [4.66, 6.72, 23.82], [-4.22, 3.27, 24.19], [4.85, 3.83, 46.09], [-3.44, 5.2, 46.88], [-8.44, 6.93, 45.37], [0.38, 2.81, 45.08], [2.03, 4.81, 44.54], [-6.19, 6.58, 43.68], [-4.65, 8.88, 43.08], [3.49, 4.26, 42.47], [-7.87, 6.15, 41.72], [-3.05, 8.0, 40.95], [1.82, 3.39, 40.36], [-6.27, 5.65, 39.76], [-4.64, 7.5, 38.98], [3.47, 2.53, 38.21], [5.06, 4.78, 37.64], [-2.98, 7.02, 37.05], [1.82, 2.06, 36.28], [0.19, 3.91, 35.5], [-4.64, 6.16, 34.91], [-6.27, 8.42, 34.32], [-4.64, 10.27, 33.53], [-2.99, 5.3, 32.76], [-7.87, 7.55, 32.19], [0.25, 2.94, 31.6], [1.86, 4.79, 30.82], [-6.28, 6.68, 30.06], [-4.56, 8.88, 29.38], [3.52, 4.25, 28.94], [-8.04, 6.28, 28.22], [-2.97, 8.09, 27.14], [2.04, 3.43, 26.59], [-6.68, 5.65, 26.17], [1.62, 10.68, 46.09], [3.02, 5.2, 46.88], [-1.97, 6.93, 45.37], [-2.85, 9.67, 45.08], [-1.2, 11.66, 44.54], [0.28, 6.58, 43.68], [1.81, 8.88, 43.08], [0.25, 11.11, 42.47], [-1.41, 6.15, 41.72], [3.42, 8.0, 40.95], [-1.41, 10.25, 40.36], [0.19, 5.65, 39.76], [1.83, 7.5, 38.98], [0.24, 9.39, 38.21], [1.82, 11.63, 37.64], [3.48, 7.02, 37.05], [-1.41, 8.92, 36.28], [-3.05, 10.77, 35.5], [1.82, 6.16, 34.91], [0.19, 8.42, 34.32], [1.83, 10.27, 33.53], [3.47, 5.3, 32.76], [-1.41, 7.55, 32.19], [-2.98, 9.79, 31.6], [-1.43, 11.71, 30.82], [0.19, 6.64, 30.07], [1.86, 8.87, 29.43], [0.19, 11.12, 28.92], [-1.43, 6.27, 28.1], [3.3, 7.93, 27.16], [-1.58, 10.48, 26.83], [0.68, 5.86, 26.7], [-1.61, 3.83, 46.09], [-0.21, 12.06, 46.88], [4.49, 6.93, 45.37], [3.61, 9.67, 45.08], [-4.43, 4.81, 44.54], [6.74, 6.58, 43.68], [-1.42, 2.02, 43.08], [-2.98, 4.26, 42.47], [5.06, 6.15, 41.72], [0.19, 1.14, 40.95], [-4.64, 3.39, 40.36], [6.66, 5.65, 39.76], [8.29, 7.5, 38.98], [-2.99, 2.53, 38.21], [-1.41, 4.78, 37.64], [-9.45, 7.02, 37.05], [5.06, 8.92, 36.28], [3.42, 10.77, 35.5], [8.28, 6.16, 34.91], [6.66, 8.42, 34.32], [-1.41, 3.41, 33.53], [0.24, 12.16, 32.76], [5.06, 7.55, 32.19], [3.48, 9.79, 31.6], [-4.62, 4.83, 30.78], [6.65, 6.75, 30.06], [-1.44, 2.17, 29.39], [-3.09, 4.41, 28.74], [4.99, 6.2, 28.12], [0.23, 1.35, 27.32], [4.62, 10.41, 26.83], [6.9, 6.0, 26.41]], "relaxed_positions_A": [[-2.43, 10.28, 6.89], [7.29, 6.85, 6.88], [4.86, 6.86, 9.21], [4.84, 3.43, 9.2], [-2.42, 10.28, 11.67], [-2.42, 6.86, 11.67], [-4.85, 6.86, 14.1], [-4.85, 10.28, 14.1], [-2.42, 10.28, 16.52], [7.27, 6.86, 16.52], [-4.85, 6.86, 18.94], [-4.85, 10.28, 18.94], [-2.47, 10.31, 21.44], [-2.46, 6.84, 21.24], [-4.63, 7.08, 23.77], [4.75, 3.45, 23.69], [2.42, 3.42, 6.89], [2.44, 6.85, 6.88], [0.01, 6.86, 9.21], [-0.0, 3.43, 9.2], [2.42, 3.43, 11.67], [-7.27, 6.86, 11.67], [0.0, 0.0, 14.1], [0.0, 3.43, 14.1], [2.42, 3.43, 16.52], [2.42, 6.86, 16.52], [0.0, 0.0, 18.94], [0.0, 3.43, 18.94], [2.46, 3.39, 21.32], [-7.24, 6.79, 21.43], [9.66, 6.86, 23.87], [0.07, 3.34, 23.53], [2.42, 10.28, 6.89], [-7.26, 6.85, 6.88], [-9.69, 6.86, 9.21], [-0.0, 10.29, 9.2], [2.42, 10.28, 11.67], [2.42, 6.86, 11.67], [0.0, 6.86, 14.1], [0.0, 10.28, 14.1], [2.42, 10.28, 16.52], [-7.27, 6.86, 16.52], [0.0, 6.86, 18.94], [0.0, 10.28, 18.94], [2.54, 10.33, 21.62], [2.41, 6.97, 21.33], [-0.11, 6.67, 23.49], [-0.28, 10.06, 24.38], [-2.43, 3.42, 6.89], [-2.41, 6.85, 6.88], [-4.84, 6.86, 9.21], [-4.85, 3.43, 9.2], [-2.42, 3.43, 11.67], [7.27, 6.86, 11.67], [4.85, 6.86, 14.1], [4.85, 10.28, 14.1], [-2.42, 3.43, 16.52], [-2.42, 6.86, 16.52], [4.85, 6.86, 18.94], [4.85, 10.28, 18.94], [-2.36, 3.36, 21.32], [7.23, 6.82, 21.4], [4.66, 6.73, 23.81], [-4.12, 3.26, 24.24], [4.84, 3.82, 46.05], [-3.45, 5.2, 46.84], [-8.45, 6.93, 45.33], [0.37, 2.81, 45.04], [2.02, 4.8, 44.5], [-6.2, 6.58, 43.64], [-4.67, 8.88, 43.04], [3.47, 4.25, 42.43], [-7.89, 6.14, 41.68], [-3.06, 7.99, 40.9], [1.81, 3.39, 40.31], [-6.28, 5.64, 39.72], [-4.65, 7.49, 38.94], [3.46, 2.53, 38.17], [5.04, 4.77, 37.59], [-3.0, 7.02, 37.01], [1.81, 2.06, 36.23], [0.17, 3.91, 35.46], [-4.66, 6.16, 34.87], [-6.28, 8.41, 34.27], [-4.65, 10.26, 33.49], [-3.0, 5.3, 32.72], [-7.89, 7.54, 32.15], [0.24, 2.93, 31.56], [1.87, 4.79, 30.77], [-6.3, 6.67, 30.02], [-4.55, 8.83, 29.36], [3.58, 4.27, 28.91], [-8.08, 6.27, 28.19], [-2.98, 8.1, 27.08], [1.87, 3.49, 26.79], [-6.68, 5.66, 26.15], [1.61, 10.68, 46.05], [3.01, 5.2, 46.84], [-1.99, 6.93, 45.33], [-2.87, 9.66, 45.04], [-1.21, 11.66, 44.5], [0.26, 6.58, 43.64], [1.8, 8.88, 43.04], [0.24, 11.11, 42.43], [-1.42, 6.14, 41.68], [3.4, 7.99, 40.9], [-1.42, 10.24, 40.31], [0.18, 5.64, 39.72], [1.81, 7.49, 38.94], [0.23, 9.38, 38.17], [1.81, 11.63, 37.59], [3.47, 7.02, 37.01], [-1.42, 8.91, 36.23], [-3.06, 10.76, 35.46], [1.81, 6.16, 34.87], [0.18, 8.41, 34.27], [1.81, 10.26, 33.49], [3.46, 5.3, 32.72], [-1.42, 7.54, 32.15], [-3.0, 9.79, 31.56], [-1.44, 11.7, 30.79], [0.2, 6.64, 30.05], [1.86, 8.86, 29.4], [0.2, 11.11, 28.89], [-1.53, 6.3, 28.15], [3.36, 8.01, 27.13], [-1.55, 10.48, 26.8], [0.6, 5.89, 26.72], [-1.62, 3.82, 46.05], [-0.22, 12.05, 46.84], [4.48, 6.93, 45.33], [3.6, 9.66, 45.04], [-4.44, 4.8, 44.5], [6.73, 6.58, 43.64], [-1.43, 2.02, 43.04], [-2.99, 4.25, 42.43], [5.04, 6.14, 41.68], [0.17, 1.14, 40.9], [-4.66, 3.39, 40.31], [6.64, 5.64, 39.72], [8.28, 7.49, 38.94], [-3.0, 2.53, 38.17], [-1.42, 4.77, 37.59], [-9.46, 7.02, 37.01], [5.04, 8.91, 36.23], [3.4, 10.76, 35.46], [8.27, 6.16, 34.87], [6.64, 8.41, 34.27], [-1.42, 3.41, 33.49], [0.23, 12.15, 32.72], [5.04, 7.54, 32.15], [3.47, 9.79, 31.56], [-4.64, 4.82, 30.76], [6.65, 6.74, 30.03], [-1.43, 2.14, 29.39], [-3.09, 4.36, 28.74], [5.01, 6.24, 28.08], [0.17, 1.29, 27.23], [4.65, 10.46, 26.79], [6.94, 6.01, 26.37]], "largest_force_eV_per_A": 0.029}, "run_times": ["structure search with the learned potential PET-MAD and D3 (160 atoms): 256 s on 16 vCPUs (AMD EPYC).", "r²SCAN+rVV10 potentials and edges of a bulk crystal in our DFT code, 2 runs (2 to 8 atoms): 4 to 8 s each on 16 vCPUs (AMD EPYC).", "HSE06 band edges of a bulk crystal in our DFT code, 2 runs (2 to 8 atoms): 5 to 22 s each on 16 vCPUs (AMD EPYC, Intel Xeon).", "r²SCAN+rVV10 relaxation of a slab in our DFT code, 5 runs (64 to 160 atoms): 53 to 672 s each on 16 vCPUs (Intel Xeon).", "r²SCAN+rVV10 single point of a slab in our DFT code, 5 runs (64 to 160 atoms): 31 to 289 s each on 16 vCPUs (Intel Xeon)."]}